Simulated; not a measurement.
{"formula": "NaBi(CO3)2", "space_group": "Pmc2_1", "property": "Bader charges", "method": {"name": "r²SCAN, with Bader's analysis of the density", "program": "our DFT code", "known_error": "In our tests on over 100 crystals, our DFT code's and VASP's mean charges of an element differed by 0.01 e in the median, and by about 0.3 e at most, in perchlorates, where our DFT code's match a calculation with all the electrons."}, "notes": ["A Bader charge is not an oxidation state: in a salt it's usually smaller, and in an alloy it also counts how the atoms share the space.", "Our own script averages the atoms' charges, and gives any maximum of the density on a bond between two like atoms of a non-metal or metalloid to those atoms.", "The values leave out spin–orbit coupling.", "The remaining notes are on the crystal's structure and ground state.", "With spin–orbit coupling a gap in r²SCAN is usually too narrow, so it needn't be nearer the real one than the gap without."], "structure": {"cell": {"a": 5.161, "b": 6.532, "c": 7.002}, "sites": [["Na", "2a", 0, 0.0479, 0], ["Bi", "2b", 0.5, 0.3537, 0.3304], ["C", "2a", 0, 0.4827, 0.9716], ["C", "2b", 0.5, 0.0743, 0.7145], ["O", "2a", 0, 0.3365, 0.4006], ["O", "2b", 0.5, 0.2537, 0.6349], ["O", "4c", 0.2183, 0.3921, 0.0016], ["O", "4c", 0.288, 0.0165, 0.2545]], "relaxed_in": "r²SCAN", "starting_structure": "a guess, made by putting other elements into another crystal's structure, and relaxing or resizing it with learned potentials"}, "values": {"mean_charges_e": {"Na": 0.9, "Bi": 2.12, "C": 2.35, "O": -1.29}, "mean_basin_volumes_Å3": {"Na": 8.0, "Bi": 16.9, "C": 3.3, "O": 14.4}}, "ground_state": {"method": "r²SCAN", "program": "our DFT code", "energy_above_hull_meV_per_atom": 5, "magnetic_order": "none"}, "notes_on_the_results": {"notes": ["The remaining notes are on the crystal's structure and ground state.", "The crystal lies 5 meV per atom above another structure of this formula, one from our own calculations in space group P2_1.", "Without spin–orbit coupling, a wide gap in r²SCAN of an oxide of Bi is typically within about 10% of the measured edge of absorption."]}, "run_times": {"this_property": ["Our DFT code, r²SCAN single point with Bader charges (20 atoms, 160 k-points): 58 s on 4 vCPUs (Intel Xeon)."]}}